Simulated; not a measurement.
{"material": "Pm-3m NbIr₃(100) on Fm-3m LiI(100)", "family": "metals on semiconductors and insulators", "design": {"substrate": "LiI", "film": "NbIr3", "fit": 1}, "method": "One abrupt interface between two stoichiometric slabs in vacuum, at 0 K, with the film strained to the substrate. Indices are on the axes of each space group's standard setting. Each crystal was relaxed beforehand in r²SCAN+rVV10 in VASP. The learned potential PET-MAD ranked its faces and endings, and with D3 chose the arrangement, and but for magnetic metals and some other magnets set the film's thinning and inner displacements and each slab's far face, which DFT holds as they are. r²SCAN+rVV10 in our DFT code (PAW, 480 eV, dipole correction) relaxed up to 6 Å on each side of the interface, and the same atoms of each slab alone, for up to three pairs of endings. The values are those of the pair with the highest work of separation less the cost of its two cuts, which is the potential's less what the bare slabs gain in DFT. Band edges are those of the unstrained bulk crystals in HSE06, plus any spin–orbit shift from r²SCAN in VASP, lined up by the atoms' potentials in each slab's middle, and followed to the interface along any field there.", "check_against_measurements": {"summary": "The barriers were compared with published measurements on 249 pairs, whatever face was measured and with a pair's two barriers related by its measured gap, and were 0.45 eV off for electrons and 0.53 for holes (root mean square), with the largest misses on wide gaps. Their differences between two substrates under one metal beat predicting none, though for electrons only narrowly without the gaps of over 5 eV, but those between two metals on one substrate didn't: they were 0.44 eV off against 0.38, though 70% of those measured at 0.2 eV or more had the right sign. The works were compared with those of 62 pairs, mostly from liquid drops on ceramics or glass and then raised by 28% (the median by which the solid metals' calculated surface energies exceed their liquids' measured surface tensions), and were 0.76 J/m² too high on average, most of all on nitrides, SiC and diamond, and their differences were worse than predicting none (1.04 against 0.54 J/m²). The dipole is unchecked. Where two metals' barriers were calculated to differ by 0.65 eV or more, the measured difference was typically a third of that, so a ranking of metals is the calculation's, and may not hold in real contacts. The 25 electron barriers that were calculated at 0.6 eV or less, with 1.5 eV or more for holes, were 0.5 eV too low on average. About a fifth of the library was added after this comparison: most of its magnets, ordered alloys and semimetals, every crystal of over 24 atoms, and those with Pr, Nd or a noble gas. Eleven electron barriers with those metals, seven of them Cr's, were then 0.77 eV off, or 0.43 without Cr on BN, which was 2.2 eV too low. Three more were stopped unfinished.", "properties": {"electron barrier": {"bar": "missed, with an error in a change of substrate of 0.63 eV, against a bar of 0.40 and 1.31 for predicting no change", "least_change_taken_as_resolved": "0.65 eV"}, "hole barrier": {"bar": "missed, with an error in a change of substrate of 0.80 eV, against a bar of 0.40 and 1.71 for predicting no change", "least_change_taken_as_resolved": "0.8 eV"}}, "failed": {"a barrier's change between two metals on one substrate": "an error of 0.44 eV, against a bar of 0.40 and 0.38 for predicting no change", "work of separation": "an error in a change of 1.04 J/m², against a bar of 0.45 and 0.54 for predicting no change"}}, "known_limit": "Against measurements of liquid metals on crystals with a gap, this method's works of separation did worse than predicting no change. They are those of ideal, clean faces, and can be many times the measured ones, above all on diamond, SiC and nitrides. Our DFT code often warns that a k-mesh, which is shifted off Γ, lacks the crystal's symmetry. For 107 bulk crystals with that warning, the HSE06 gaps were within 0.1 eV of VASP's. Its effect on the slabs is untested.", "warnings": ["Nothing tests how far the two crystals would react in time, or whether this interface could be grown. Other faces, endings or oxygen contents can give very different values."], "substrate": {"formula": "LiI", "space_group": "Fm-3m", "lattice_lengths_A": [5.97, 5.97, 5.97], "face": "(100)", "cells_in_the_ending": 1, "outer_planes_before_relaxing": "LiI, LiI at 3.0 Å", "on_the_relaxed_bare_face": "each element's outermost atom lies at a depth of 0.0 Å for I and 0.3 Å for Li", "hse06_gap_eV": 4.96, "r2scan_rvv10_gap_without_spin_orbit_coupling_eV": 4.96, "spin_orbit_coupling_included": true, "bare_ionisation_energy_eV": 6.12, "bare_electron_affinity_eV": 1.16}, "film": {"formula": "NbIr3", "space_group": "Pm-3m", "lattice_lengths_A": [3.888, 3.888, 3.888], "face": "(100)", "cells_in_the_ending": 1, "outer_planes_before_relaxing": "Ir₂, NbIr at 1.9 Å", "on_the_relaxed_bare_face": "each element's outermost atom lies at a depth of 0.0 Å for Ir and 1.8 Å for Nb", "note": "The lattice lengths are the unstrained crystal's, and the bare levels the strained film's.", "bare_work_function_eV": 5.01}, "fit": "5 cells of NbIr₃(100) on 4 of LiI(100), with [02-1] along [011], in 71.3 Å² and 116 atoms; the film is strained by −2.9% and −2.9% in the plane and +2.2% along its normal", "values": {"electron_barrier_eV": 2.35, "hole_barrier_eV": 2.61, "work_of_separation_J_per_m2": 0.99, "shortest_distance_across_A": 2.7, "interface_dipole_eV": 1.5}, "standard_errors": {}, "definitions": {"electron_barrier_eV": "The substrate's conduction edge less the Fermi level.", "hole_barrier_eV": "The Fermi level less the substrate's valence edge.", "work_of_separation_J_per_m2": "The energy to part the interface into two relaxed slabs, with the film still strained.", "shortest_distance_across_A": "The shortest distance between an atom of the substrate and one of the film.", "interface_dipole_eV": "How far joining raises the film's levels against the substrate's, from where a common vacuum level puts them."}, "search": ["the learned potential PET-MAD, with D3's dispersion, relaxed 32 placings of 2 pairs of endings, and has a work of separation of 1.12 J/m² for this one", "LiI ends, before relaxing and in one cell of its face, in LiI, LiI at 3.0 Å", "NbIr₃ ends, before relaxing and in one cell of its face, in Ir₂, NbIr at 1.9 Å"], "other_endings": ["in the same DFT with NbIr₃ ending in NbIr, Ir₂ at 1.9 Å, which ranks 0.04 J/m² behind: electron barrier 2.35 eV, hole barrier 2.62 eV, dipole +1.57 eV and work of separation 0.92 J/m², with a bare work function of 5.07 eV for NbIr₃ and Ir–Li nearest across (its joined cell's furthest atom, of Li, moved 1.27 Å; less sure, for a rearranged joined cell)"], "bonding": "shortest distance across 2.70 Å (Ir–Li, the film's atom first); contacts within 1.17 times their covalent radii and 0.7 Å of both atoms' shortest: Ir–Li 14.0 per nm² at 2.70–2.88 Å, Ir–I 11.2 per nm² at 2.90–2.95 Å", "structure": {"cell_A": [[8.443, 0.0, 0.0], [0.0, 8.443, 0.0], [0.0, 0.0, 44.8]], "symbols": "Li I Li I Li I Li I Li I Li I Li I Li I Li I Li I Li I Li I Li I Li I Li I Li I Li I Li I Li I Li I Li I Li I Li I Li I Li I Li I Li I Li I Nb Ir Ir Ir Nb Ir Ir Ir Nb Ir Ir Ir Nb Ir Ir Ir Nb Ir Ir Ir Nb Ir Ir Ir Nb Ir Ir Ir Nb Ir Ir Ir Nb Ir Ir Ir Nb Ir Ir Ir Nb Ir Ir Ir Nb Ir Ir Ir Nb Ir Ir Ir Nb Ir Ir Ir Nb Ir Ir Ir", "substrate_atoms": 56, "positions_from_the_learned_potential_A": [[0.01, 0.0, 7.55], [2.12, 2.11, 7.28], [2.12, 2.12, 10.21], [0.0, 8.44, 10.34], [0.0, 8.44, 13.26], [2.11, 2.11, 13.26], [2.11, 2.11, 16.24], [0.0, 0.0, 16.24], [0.0, 8.44, 19.23], [2.11, 2.11, 19.23], [2.09, 2.13, 21.98], [8.44, 8.44, 22.25], [8.44, 0.02, 25.12], [2.1, 2.08, 25.22], [0.01, 4.22, 7.55], [2.12, 6.33, 7.28], [2.12, 6.34, 10.21], [0.0, 4.22, 10.34], [0.0, 4.22, 13.26], [2.11, 6.33, 13.26], [2.11, 6.33, 16.24], [8.44, 4.22, 16.24], [0.0, 4.22, 19.23], [2.11, 6.33, 19.23], [2.12, 6.35, 21.98], [8.44, 4.22, 22.33], [8.44, 4.22, 25.56], [2.13, 6.33, 25.22], [4.23, 0.0, 7.55], [6.34, 2.11, 7.28], [6.35, 2.12, 10.21], [4.22, 8.44, 10.34], [4.22, -0.0, 13.26], [6.33, 2.11, 13.26], [6.33, 2.11, 16.24], [4.22, -0.0, 16.24], [4.22, -0.0, 19.23], [6.33, 2.11, 19.23], [6.33, 2.09, 21.98], [4.22, 0.0, 22.3], [4.21, 0.01, 25.67], [6.3, 2.11, 25.22], [4.23, 4.22, 7.55], [6.34, 6.33, 7.28], [6.35, 6.34, 10.21], [4.22, 4.22, 10.34], [4.22, 4.22, 13.26], [6.33, 6.33, 13.26], [6.33, 6.33, 16.24], [4.22, 4.22, 16.24], [4.22, 4.22, 19.23], [6.33, 6.33, 19.23], [6.3, 6.34, 21.98], [4.22, 4.22, 22.25], [4.23, 4.23, 25.11], [6.33, 6.36, 25.22], [0.84, 6.75, 37.52], [8.44, 4.22, 37.45], [1.68, 5.06, 35.53], [7.59, 5.91, 35.53], [0.84, 6.75, 33.51], [8.44, 4.22, 33.55], [1.68, 5.06, 31.57], [7.59, 5.91, 31.57], [0.83, 6.74, 29.54], [8.44, 4.22, 29.56], [1.68, 5.06, 27.66], [7.6, 5.9, 27.66], [2.53, 3.37, 37.52], [1.68, 0.84, 37.45], [3.37, 1.68, 35.53], [0.84, 2.53, 35.53], [2.53, 3.37, 33.51], [1.68, 0.84, 33.55], [3.37, 1.68, 31.57], [0.84, 2.53, 31.57], [2.52, 3.38, 29.54], [1.71, 0.84, 29.57], [3.39, 1.73, 27.66], [0.84, 2.54, 27.66], [5.91, 5.06, 37.52], [5.06, 2.53, 37.45], [6.75, 3.37, 35.53], [4.22, 4.22, 35.53], [5.9, 5.06, 33.51], [5.06, 2.53, 33.55], [6.75, 3.37, 31.57], [4.21, 4.22, 31.56], [5.91, 5.05, 29.54], [5.06, 2.5, 29.57], [6.76, 3.38, 27.66], [4.22, 4.22, 27.75], [7.6, 1.69, 37.52], [6.75, 7.59, 37.45], [8.44, 8.44, 35.53], [5.9, 0.84, 35.53], [7.59, 1.69, 33.51], [6.75, 7.59, 33.55], [8.44, 8.44, 31.56], [5.9, 0.84, 31.57], [7.6, 1.69, 29.54], [6.72, 7.6, 29.56], [8.44, 8.44, 27.75], [5.95, 0.82, 27.66], [4.22, 8.44, 37.52], [3.37, 5.91, 37.45], [5.06, 6.75, 35.53], [2.53, 7.59, 35.53], [4.22, 8.44, 33.51], [3.37, 5.91, 33.55], [5.06, 6.75, 31.57], [2.53, 7.6, 31.57], [4.21, 8.44, 29.47], [3.37, 5.93, 29.57], [5.04, 6.7, 27.66], [2.48, 7.61, 27.66]], "relaxed_positions_A": [[0.01, 0.0, 7.55], [2.12, 2.11, 7.28], [2.12, 2.12, 10.21], [0.0, 8.44, 10.34], [0.0, 8.44, 13.26], [2.11, 2.11, 13.26], [2.11, 2.11, 16.24], [0.0, 0.0, 16.24], [0.0, 8.44, 19.23], [2.11, 2.11, 19.23], [2.11, 2.12, 22.1], [8.44, 8.44, 22.18], [8.45, 0.01, 25.1], [2.13, 2.12, 25.13], [0.01, 4.22, 7.55], [2.12, 6.33, 7.28], [2.12, 6.34, 10.21], [0.0, 4.22, 10.34], [0.0, 4.22, 13.26], [2.11, 6.33, 13.26], [2.11, 6.33, 16.24], [8.44, 4.22, 16.24], [0.0, 4.22, 19.23], [2.11, 6.33, 19.23], [2.11, 6.34, 22.1], [8.44, 4.22, 22.22], [8.44, 4.22, 25.56], [2.1, 6.36, 25.13], [4.23, 0.0, 7.55], [6.34, 2.11, 7.28], [6.35, 2.12, 10.21], [4.22, 8.44, 10.34], [4.22, 0.0, 13.26], [6.33, 2.11, 13.26], [6.33, 2.11, 16.24], [4.22, 0.0, 16.24], [4.22, 0.0, 19.23], [6.33, 2.11, 19.23], [6.33, 2.1, 22.1], [4.22, 0.0, 22.21], [4.21, 0.0, 25.6], [6.33, 2.09, 25.13], [4.23, 4.22, 7.55], [6.34, 6.33, 7.28], [6.35, 6.34, 10.21], [4.22, 4.22, 10.34], [4.22, 4.22, 13.26], [6.33, 6.33, 13.26], [6.33, 6.33, 16.24], [4.22, 4.22, 16.24], [4.22, 4.22, 19.23], [6.33, 6.33, 19.23], [6.32, 6.33, 22.1], [4.22, 4.22, 22.18], [4.22, 4.23, 25.1], [6.31, 6.33, 25.13], [0.84, 6.75, 37.62], [8.44, 4.22, 37.55], [1.68, 5.06, 35.62], [7.59, 5.91, 35.62], [0.84, 6.75, 33.6], [8.44, 4.22, 33.64], [1.68, 5.06, 31.65], [7.6, 5.91, 31.65], [0.83, 6.74, 29.59], [8.44, 4.22, 29.68], [1.68, 5.06, 27.74], [7.6, 5.91, 27.74], [2.53, 3.38, 37.62], [1.68, 0.84, 37.55], [3.37, 1.68, 35.62], [0.84, 2.53, 35.62], [2.53, 3.38, 33.6], [1.68, 0.84, 33.64], [3.37, 1.68, 31.66], [0.83, 2.53, 31.65], [2.51, 3.38, 29.59], [1.7, 0.83, 29.68], [3.37, 1.72, 27.72], [0.83, 2.53, 27.74], [5.91, 5.06, 37.62], [5.06, 2.53, 37.55], [6.75, 3.37, 35.62], [4.21, 4.22, 35.62], [5.9, 5.06, 33.6], [5.06, 2.53, 33.64], [6.75, 3.38, 31.65], [4.21, 4.22, 31.64], [5.92, 5.06, 29.59], [5.05, 2.51, 29.68], [6.75, 3.38, 27.74], [4.21, 4.22, 27.8], [7.6, 1.69, 37.62], [6.75, 7.59, 37.55], [8.44, 8.44, 35.62], [5.9, 0.84, 35.62], [7.59, 1.69, 33.6], [6.75, 7.6, 33.64], [8.44, 8.44, 31.64], [5.9, 0.84, 31.66], [7.6, 1.7, 29.59], [6.73, 7.61, 29.68], [8.44, 8.44, 27.8], [5.94, 0.84, 27.72], [4.22, 8.44, 37.62], [3.37, 5.91, 37.55], [5.06, 6.75, 35.62], [2.53, 7.6, 35.62], [4.21, 8.44, 33.6], [3.37, 5.91, 33.64], [5.06, 6.75, 31.66], [2.53, 7.6, 31.66], [4.21, 8.44, 29.53], [3.38, 5.92, 29.68], [5.05, 6.72, 27.72], [2.49, 7.6, 27.72]], "largest_force_eV_per_A": 0.069}, "run_times": ["structure search with the learned potential PET-MAD and D3 (116 atoms): 211 s on 16 vCPUs (AMD EPYC).", "r²SCAN+rVV10 potentials and edges of a bulk crystal in our DFT code (2 atoms): 4 s on 16 vCPUs (AMD EPYC).", "HSE06 band edges of a bulk crystal in our DFT code (2 atoms): 6 s on 16 vCPUs (AMD EPYC).", "r²SCAN+rVV10 relaxation of a slab in our DFT code, 5 runs (56 to 116 atoms): 37 to 301 s each on 16 vCPUs (AMD EPYC).", "r²SCAN+rVV10 single point of a slab in our DFT code, 5 runs (56 to 116 atoms): 28 to 447 s each on 16 vCPUs (AMD EPYC, Intel Xeon)."]}